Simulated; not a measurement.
{"material": "Fm-3m Fe₃Si(100) on Pmna PdP₂O₆(210)", "family": "metals on semiconductors and insulators", "design": {"substrate": "PdP2O6", "film": "Fe3Si", "fit": 1}, "method": "One abrupt interface between two stoichiometric slabs in vacuum, at 0 K, with the film strained to the substrate. Indices are on the axes of each space group's standard setting. Each crystal was relaxed beforehand in r²SCAN+rVV10 in VASP. The learned potential PET-MAD ranked its faces and endings, and with D3 chose the arrangement, and but for magnetic metals and some other magnets set the film's thinning and inner displacements and each slab's far face, which DFT holds as they are. r²SCAN+rVV10 in our DFT code (PAW, 480 eV, dipole correction) relaxed up to 6 Å on each side of the interface, and the same atoms of each slab alone, for up to three pairs of endings. The values are those of the pair with the highest work of separation less the cost of its two cuts, which is the potential's less what the bare slabs gain in DFT. Band edges are those of the unstrained bulk crystals in HSE06, plus any spin–orbit shift from r²SCAN in VASP, lined up by the atoms' potentials in each slab's middle, and followed to the interface along any field there.", "check_against_measurements": {"summary": "The barriers were compared with published measurements on 249 pairs, whatever face was measured and with a pair's two barriers related by its measured gap, and were 0.45 eV off for electrons and 0.53 for holes (root mean square), with the largest misses on wide gaps. Their differences between two substrates under one metal beat predicting none, though for electrons only narrowly without the gaps of over 5 eV, but those between two metals on one substrate didn't: they were 0.44 eV off against 0.38, though 70% of those measured at 0.2 eV or more had the right sign. The works were compared with those of 62 pairs, mostly from liquid drops on ceramics or glass and then raised by 28% (the median by which the solid metals' calculated surface energies exceed their liquids' measured surface tensions), and were 0.76 J/m² too high on average, most of all on nitrides, SiC and diamond, and their differences were worse than predicting none (1.04 against 0.54 J/m²). The dipole is unchecked. Where two metals' barriers were calculated to differ by 0.65 eV or more, the measured difference was typically a third of that, so a ranking of metals is the calculation's, and may not hold in real contacts. The 25 electron barriers that were calculated at 0.6 eV or less, with 1.5 eV or more for holes, were 0.5 eV too low on average. About a fifth of the library was added after this comparison: most of its magnets, ordered alloys and semimetals, every crystal of over 24 atoms, and those with Pr, Nd or a noble gas. Eleven electron barriers with those metals, seven of them Cr's, were then 0.77 eV off, or 0.43 without Cr on BN, which was 2.2 eV too low. Three more were stopped unfinished.", "properties": {"electron barrier": {"bar": "missed, with an error in a change of substrate of 0.63 eV, against a bar of 0.40 and 1.31 for predicting no change", "least_change_taken_as_resolved": "0.65 eV"}, "hole barrier": {"bar": "missed, with an error in a change of substrate of 0.80 eV, against a bar of 0.40 and 1.71 for predicting no change", "least_change_taken_as_resolved": "0.8 eV"}}, "failed": {"a barrier's change between two metals on one substrate": "an error of 0.44 eV, against a bar of 0.40 and 0.38 for predicting no change", "work of separation": "an error in a change of 1.04 J/m², against a bar of 0.45 and 0.54 for predicting no change"}}, "known_limit": "Against measurements of liquid metals on crystals with a gap, this method's works of separation did worse than predicting no change. They are those of ideal, clean faces, and can be many times the measured ones, above all on diamond, SiC and nitrides.", "warnings": ["r²SCAN often makes a magnetic metal's moments too large, as it may Fe₃Si's.", "Nothing tests how far the two crystals would react in time, or whether this interface could be grown. Other faces, endings or oxygen contents can give very different values."], "caution": "Some of these results are doubtful; see the notes after them.", "substrate": {"formula": "PdP2O6", "space_group": "Pmna", "lattice_lengths_A": [12.543, 4.456, 4.148], "face": "(210)", "cells_in_the_ending": 1, "outer_planes_before_relaxing": "O₂, P₂O₂ at 1.3 Å, Pd₂O₄ at 1.9 Å, P₂O₂ at 2.4 Å", "on_the_relaxed_bare_face": "each element's outermost atom lies at a depth of 0.0 Å for O, 1.3 Å for P and 1.9 Å for Pd", "hse06_gap_eV": 3.95, "r2scan_rvv10_gap_without_spin_orbit_coupling_eV": 2.23, "spin_orbit_coupling_included": true, "bare_ionisation_energy_eV": 9.08, "bare_electron_affinity_eV": 5.13}, "film": {"formula": "Fe3Si", "space_group": "Fm-3m", "lattice_lengths_A": [5.609, 5.609, 5.609], "face": "(100)", "cells_in_the_ending": 1, "outer_planes_before_relaxing": "Fe₂, FeSi at 1.4 Å, Fe₂ at 2.8 Å", "on_the_relaxed_bare_face": "each element's outermost atom lies at a depth of 0.0 Å for Fe and 1.5 Å for Si", "note": "The lattice lengths are the unstrained crystal's, and the bare levels the strained film's.", "bare_work_function_eV": 4.19}, "fit": "4 cells of Fe₃Si(100) on 1 of PdP₂O₆(210), with [011] along [001], in 63.8 Å² and 170 atoms; the film is strained by +4.6% and −3.0% in the plane and −0.9% along its normal", "values": {"electron_barrier_eV": 2.77, "hole_barrier_eV": 1.19, "work_of_separation_J_per_m2": 2.51, "shortest_distance_across_A": 1.95, "interface_dipole_eV": -3.71}, "standard_errors": {}, "definitions": {"electron_barrier_eV": "The substrate's conduction edge less the Fermi level.", "hole_barrier_eV": "The Fermi level less the substrate's valence edge.", "work_of_separation_J_per_m2": "The energy to part the interface into two relaxed slabs, with the film still strained.", "shortest_distance_across_A": "The shortest distance between an atom of the substrate and one of the film.", "interface_dipole_eV": "How far joining raises the film's levels against the substrate's, from where a common vacuum level puts them."}, "search": ["the learned potential PET-MAD, with D3's dispersion, relaxed 32 placings of 2 pairs of endings, and has a work of separation of 3.40 J/m² for this one", "PdP₂O₆ ends, before relaxing and in one cell of its face, in O₂, P₂O₂ at 1.3 Å, Pd₂O₄ at 1.9 Å, P₂O₂ at 2.4 Å", "Fe₃Si ends, before relaxing and in one cell of its face, in Fe₂, FeSi at 1.4 Å, Fe₂ at 2.8 Å", "the potential has no spin, and was given Cr in place of Fe", "in the search, magnetic Fe₃Si kept its bulk's structure throughout"], "other_endings": ["in the same DFT with Fe₃Si ending in FeSi, Fe₂ at 1.4 Å, FeSi at 2.8 Å, which ranks 0.24 J/m² behind: electron barrier 3.11 eV, hole barrier 0.84 eV, dipole −4.24 eV and work of separation 2.28 J/m², with a bare work function of 4.00 eV for Fe₃Si and Si–O nearest across (its joined cell's furthest atom, of Pd, moved 1.95 Å; less sure, for charge in r²SCAN's own bands, states deep in a bare slab's gap, a rearranged joined cell and an unsettled relaxation)"], "bonding": "shortest distance across 1.95 Å (Fe–O, the film's atom first); contacts within 1.17 times their covalent radii and 0.7 Å of both atoms' shortest: Fe–O 9.4 per nm² at 1.95–2.11 Å, Fe–Pd 12.5 per nm² at 2.48–2.73 Å", "magnetism": ["bulk Fe₃Si is ferromagnetic, with 2.1 to 2.6 µB on Fe and 6.5 µB for each formula unit, which came lowest from 10 collinear starts in VASP's r²SCAN before it was relaxed, by 89 meV for each magnetic atom; longer and non-collinear orders weren't tried, and the real crystal's may differ", "in our DFT code's spheres, which differ from VASP's, its magnetic atoms nearest the interface have 2.7 to 3.2 µB on Fe, against 3.0 to 3.1 µB on Fe at the bare face; inside the slab they have 2.1 to 2.7 µB on Fe", "with spins started as in the bulk, the joined cell has 144.5 µB, and its parts 142.2"], "moments_of_the_structures_atoms_bohr_magnetons": [-0.0, -0.0, -0.0, -0.0, 0.0, 0.0, -0.0, -0.0, 0.0, 0.0, -0.0, -0.0, -0.0, -0.0, 0.0, 0.0, 0.0, 0.0, 0.0, -0.0, 0.0, 0.0, 0.0, 0.0, 0.0, 0.0, 0.0, 0.0, 0.0, -0.0, -0.0, -0.0, 0.0, 0.0, 0.0, 0.0, 0.0, 0.0, 0.0, 0.0, 0.0, 0.0, 0.0, 0.0, -0.0, -0.0, 0.0, 0.0, 0.0, 0.0, -0.0, -0.0, 0.0, 0.0, 0.0, 0.0, 0.0, 0.0, -0.0, -0.0, 0.0, 0.0, 0.0, 0.0, 0.0, 0.0, 0.0, 0.0, 0.0, 0.0, 0.0, 0.0, 0.0, 0.0, 0.0, 0.0, 0.0, 0.0, 0.03, 0.03, 0.4, 0.4, 0.01, 0.01, 0.0, 0.0, 0.02, 0.02, 0.05, 0.05, 3.01, -0.03, 2.17, 2.28, 2.62, -0.08, 2.13, 2.18, 2.66, -0.09, 2.16, 2.11, 2.66, -0.08, 2.18, 2.14, 2.75, -0.09, 2.67, 3.16, 3.01, -0.03, 2.17, 2.27, 2.62, -0.08, 2.13, 2.17, 2.65, -0.08, 2.14, 2.11, 2.66, -0.08, 2.29, 2.09, 2.77, -0.07, 3.02, 2.96, 3.01, -0.03, 2.17, 2.28, 2.62, -0.08, 2.13, 2.18, 2.66, -0.09, 2.16, 2.11, 2.66, -0.08, 2.18, 2.13, 2.75, -0.09, 2.67, 3.16, 3.01, -0.03, 2.17, 2.27, 2.62, -0.08, 2.13, 2.17, 2.65, -0.08, 2.14, 2.11, 2.66, -0.08, 2.29, 2.09, 2.77, -0.07, 3.02, 2.96], "structure": {"cell_A": [[4.148, 0.0, 0.0], [0.0, 15.387, 0.0], [0.0, 0.0, 44.8]], "symbols": "O O O O P P O O Pd Pd O O P P O O O O O O O O P P O O Pd Pd O O P P O O O O O O O O P P O O Pd Pd O O P P O O O O O O O O P P O O Pd Pd O O P P O O O O O O O O P P O O Pd Pd O O P P O O O O Fe Si Fe Fe Fe Si Fe Fe Fe Si Fe Fe Fe Si Fe Fe Fe Si Fe Fe Fe Si Fe Fe Fe Si Fe Fe Fe Si Fe Fe Fe Si Fe Fe Fe Si Fe Fe Fe Si Fe Fe Fe Si Fe Fe Fe Si Fe Fe Fe Si Fe Fe Fe Si Fe Fe Fe Si Fe Fe Fe Si Fe Fe Fe Si Fe Fe Fe Si Fe Fe Fe Si Fe Fe", "substrate_atoms": 90, "positions_from_the_learned_potential_A": [[3.64, 0.17, 6.59], [2.58, 7.86, 6.6], [1.21, 1.7, 7.77], [0.87, 9.4, 7.77], [0.17, 0.47, 7.85], [1.91, 8.16, 7.85], [0.95, 14.75, 8.57], [1.13, 7.06, 8.57], [0.11, 12.96, 8.45], [1.98, 5.27, 8.44], [3.36, 11.15, 8.38], [2.87, 3.46, 8.37], [4.01, 9.88, 8.89], [2.22, 2.19, 8.88], [2.92, 8.75, 8.99], [3.31, 1.06, 8.99], [3.36, 13.36, 10.22], [2.87, 5.66, 10.22], [0.62, 9.95, 10.19], [1.46, 2.27, 10.18], [1.03, 14.58, 11.49], [1.04, 6.88, 11.49], [0.0, 13.37, 11.5], [2.07, 5.68, 11.5], [0.77, 12.16, 11.92], [1.3, 4.47, 11.93], [4.11, 10.34, 12.02], [2.12, 2.65, 12.02], [3.38, 8.48, 12.2], [2.84, 0.79, 12.2], [0.0, 7.28, 12.64], [2.07, 14.97, 12.64], [3.11, 6.07, 12.64], [3.11, 13.76, 12.64], [3.38, 10.8, 13.85], [2.84, 3.11, 13.85], [0.77, 7.27, 13.92], [1.31, 14.96, 13.92], [1.04, 12.0, 15.13], [1.04, 4.3, 15.13], [0.0, 10.79, 15.13], [2.07, 3.1, 15.13], [0.77, 9.58, 15.56], [1.31, 1.89, 15.56], [0.0, 7.74, 15.7], [2.07, 0.05, 15.7], [3.38, 5.9, 15.84], [2.84, 13.6, 15.84], [0.0, 4.7, 16.27], [2.07, 12.39, 16.27], [3.11, 3.49, 16.27], [3.11, 11.18, 16.27], [3.38, 8.22, 17.48], [2.84, 0.53, 17.48], [0.77, 4.69, 17.55], [1.31, 12.38, 17.55], [1.04, 9.42, 18.76], [1.04, 1.72, 18.76], [0.0, 8.21, 18.76], [2.07, 0.52, 18.76], [0.77, 7.0, 19.22], [1.3, 14.69, 19.22], [0.17, 5.08, 19.38], [1.91, 12.78, 19.38], [3.43, 3.31, 19.46], [2.8, 11.01, 19.46], [0.04, 2.11, 19.97], [2.04, 9.81, 19.97], [3.12, 0.9, 19.91], [3.1, 8.59, 19.91], [4.12, 5.19, 21.41], [2.11, 12.88, 21.41], [0.73, 2.15, 21.27], [1.34, 9.85, 21.27], [1.74, 6.87, 22.04], [0.34, 14.56, 22.04], [0.72, 5.71, 22.56], [1.36, 13.41, 22.56], [1.4, 4.85, 23.58], [0.68, 12.54, 23.59], [1.2, 2.57, 24.01], [0.87, 10.26, 24.01], [2.84, 1.17, 22.72], [3.38, 8.86, 22.72], [3.51, 15.3, 23.06], [2.72, 7.61, 23.06], [2.44, 14.16, 23.48], [3.79, 6.47, 23.48], [0.15, 15.17, 24.37], [1.93, 7.48, 24.37], [3.11, 0.76, 38.21], [1.04, 2.68, 38.21], [1.04, 0.76, 36.82], [3.11, 2.68, 36.82], [1.04, 2.68, 35.43], [3.11, 0.76, 35.43], [3.11, 2.68, 34.04], [1.04, 0.76, 34.04], [3.11, 0.76, 32.65], [1.04, 2.68, 32.65], [1.04, 0.76, 31.26], [3.11, 2.68, 31.26], [1.04, 2.68, 29.87], [3.11, 0.76, 29.87], [3.11, 2.68, 28.48], [1.04, 0.76, 28.48], [3.11, 0.76, 27.09], [1.04, 2.68, 27.09], [1.04, 0.76, 25.7], [3.11, 2.68, 25.7], [3.11, 12.3, 38.21], [1.04, 14.22, 38.21], [1.04, 12.3, 36.82], [3.11, 14.22, 36.82], [1.04, 14.22, 35.43], [3.11, 12.3, 35.43], [3.11, 14.22, 34.04], [1.04, 12.3, 34.04], [3.11, 12.3, 32.65], [1.04, 14.22, 32.65], [1.04, 12.3, 31.26], [3.11, 14.22, 31.26], [1.04, 14.22, 29.87], [3.11, 12.3, 29.87], [3.11, 14.22, 28.48], [1.04, 12.3, 28.48], [3.11, 12.3, 27.09], [1.04, 14.22, 27.09], [1.04, 12.3, 25.7], [3.11, 14.22, 25.7], [3.11, 8.45, 38.21], [1.04, 10.37, 38.21], [1.04, 8.45, 36.82], [3.11, 10.37, 36.82], [1.04, 10.37, 35.43], [3.11, 8.45, 35.43], [3.11, 10.37, 34.04], [1.04, 8.45, 34.04], [3.11, 8.45, 32.65], [1.04, 10.37, 32.65], [1.04, 8.45, 31.26], [3.11, 10.37, 31.26], [1.04, 10.37, 29.87], [3.11, 8.45, 29.87], [3.11, 10.37, 28.48], [1.04, 8.45, 28.48], [3.11, 8.45, 27.09], [1.04, 10.37, 27.09], [1.04, 8.45, 25.7], [3.11, 10.37, 25.7], [3.11, 4.6, 38.21], [1.04, 6.53, 38.21], [1.04, 4.6, 36.82], [3.11, 6.53, 36.82], [1.04, 6.53, 35.43], [3.11, 4.6, 35.43], [3.11, 6.53, 34.04], [1.04, 4.6, 34.04], [3.11, 4.6, 32.65], [1.04, 6.53, 32.65], [1.04, 4.6, 31.26], [3.11, 6.53, 31.26], [1.04, 6.53, 29.87], [3.11, 4.6, 29.87], [3.11, 6.53, 28.48], [1.04, 4.6, 28.48], [3.11, 4.6, 27.09], [1.04, 6.53, 27.09], [1.04, 4.6, 25.7], [3.11, 6.53, 25.7]], "relaxed_positions_A": [[3.64, 0.17, 6.59], [2.58, 7.86, 6.6], [1.21, 1.7, 7.77], [0.87, 9.4, 7.77], [0.17, 0.47, 7.85], [1.91, 8.16, 7.85], [0.95, 14.75, 8.57], [1.13, 7.06, 8.57], [0.11, 12.96, 8.45], [1.98, 5.27, 8.44], [3.36, 11.15, 8.38], [2.87, 3.46, 8.37], [4.01, 9.88, 8.89], [2.22, 2.19, 8.88], [2.92, 8.75, 8.99], [3.31, 1.06, 8.99], [3.36, 13.36, 10.22], [2.87, 5.66, 10.22], [0.62, 9.95, 10.19], [1.46, 2.27, 10.18], [1.03, 14.58, 11.49], [1.04, 6.88, 11.49], [0.0, 13.37, 11.5], [2.07, 5.68, 11.5], [0.77, 12.16, 11.92], [1.3, 4.47, 11.93], [4.11, 10.34, 12.02], [2.12, 2.65, 12.02], [3.38, 8.48, 12.2], [2.84, 0.79, 12.2], [0.0, 7.28, 12.64], [2.07, 14.97, 12.64], [3.11, 6.07, 12.64], [3.11, 13.76, 12.64], [3.38, 10.8, 13.85], [2.84, 3.11, 13.85], [0.77, 7.27, 13.92], [1.31, 14.96, 13.92], [1.04, 12.0, 15.13], [1.04, 4.3, 15.13], [0.0, 10.79, 15.13], [2.07, 3.1, 15.13], [0.77, 9.58, 15.56], [1.31, 1.89, 15.56], [0.0, 7.74, 15.7], [2.07, 0.05, 15.7], [3.38, 5.9, 15.84], [2.84, 13.6, 15.84], [0.0, 4.7, 16.27], [2.07, 12.39, 16.27], [3.11, 3.49, 16.27], [3.11, 11.18, 16.27], [3.38, 8.22, 17.48], [2.84, 0.53, 17.48], [0.77, 4.69, 17.55], [1.31, 12.38, 17.55], [1.04, 9.42, 18.76], [1.04, 1.72, 18.76], [0.0, 8.21, 18.76], [2.07, 0.52, 18.76], [0.77, 7.0, 19.21], [1.3, 14.69, 19.21], [0.15, 5.09, 19.37], [1.92, 12.79, 19.37], [3.43, 3.32, 19.48], [2.79, 11.01, 19.48], [0.04, 2.1, 19.98], [2.03, 9.8, 19.98], [3.12, 0.89, 19.92], [3.1, 8.59, 19.92], [4.1, 5.27, 21.38], [2.12, 12.96, 21.38], [0.75, 2.12, 21.27], [1.33, 9.82, 21.27], [1.77, 6.91, 22.08], [0.31, 14.61, 22.08], [0.74, 5.74, 22.52], [1.34, 13.43, 22.52], [1.42, 4.83, 23.5], [0.65, 12.52, 23.5], [1.31, 2.45, 24.05], [0.76, 10.14, 24.05], [2.91, 1.22, 22.81], [3.32, 8.91, 22.81], [3.5, 15.31, 23.13], [2.72, 7.62, 23.13], [2.38, 14.21, 23.48], [3.84, 6.52, 23.48], [0.1, 15.15, 24.46], [1.97, 7.46, 24.46], [3.11, 0.65, 38.4], [1.04, 2.57, 38.4], [1.04, 0.65, 37.01], [3.11, 2.57, 37.01], [1.04, 2.57, 35.62], [3.11, 0.65, 35.62], [3.11, 2.57, 34.23], [1.04, 0.65, 34.23], [3.11, 0.65, 32.84], [1.04, 2.57, 32.84], [1.04, 0.65, 31.45], [3.11, 2.57, 31.45], [1.05, 2.57, 30.05], [3.11, 0.64, 30.05], [3.15, 2.6, 28.67], [1.03, 0.65, 28.62], [3.08, 0.67, 27.28], [1.11, 2.61, 27.29], [1.03, 0.77, 25.85], [3.26, 2.59, 25.65], [3.11, 12.19, 38.4], [1.04, 14.11, 38.4], [1.04, 12.19, 37.01], [3.11, 14.11, 37.01], [1.04, 14.11, 35.62], [3.11, 12.19, 35.62], [3.11, 14.11, 34.23], [1.04, 12.19, 34.23], [3.11, 12.19, 32.84], [1.04, 14.11, 32.84], [1.04, 12.19, 31.45], [3.11, 14.11, 31.45], [1.03, 14.11, 30.04], [3.09, 12.2, 30.06], [3.11, 14.1, 28.64], [1.0, 12.18, 28.64], [3.05, 12.18, 27.21], [1.04, 14.06, 27.27], [0.97, 12.15, 25.55], [3.04, 14.1, 25.72], [3.11, 8.34, 38.4], [1.04, 10.26, 38.4], [1.04, 8.34, 37.01], [3.11, 10.26, 37.01], [1.04, 10.26, 35.62], [3.11, 8.34, 35.62], [3.11, 10.26, 34.23], [1.04, 8.34, 34.23], [3.11, 8.34, 32.84], [1.04, 10.26, 32.84], [1.04, 8.34, 31.45], [3.11, 10.26, 31.45], [1.02, 10.26, 30.05], [3.11, 8.34, 30.05], [3.07, 10.29, 28.67], [1.05, 8.34, 28.62], [3.14, 8.36, 27.28], [0.97, 10.31, 27.29], [1.05, 8.46, 25.85], [2.97, 10.29, 25.65], [3.11, 4.49, 38.4], [1.04, 6.42, 38.4], [1.04, 4.49, 37.01], [3.11, 6.42, 37.01], [1.04, 6.42, 35.62], [3.11, 4.49, 35.62], [3.11, 6.42, 34.23], [1.04, 4.49, 34.23], [3.11, 4.49, 32.84], [1.04, 6.42, 32.84], [1.04, 4.49, 31.45], [3.11, 6.42, 31.45], [1.04, 6.42, 30.04], [3.13, 4.5, 30.06], [3.12, 6.4, 28.64], [1.08, 4.49, 28.64], [3.17, 4.49, 27.21], [1.04, 6.37, 27.27], [1.11, 4.46, 25.55], [3.19, 6.41, 25.72]], "largest_force_eV_per_A": 0.117}, "notes_on_the_results": {"warnings": ["Alone, the slab of PdP₂O₆ has states deep in its gap, as a face that isn't fully reconstructed does. Its bare levels, the dipole and the work may therefore be far from a real surface's, and so may the line-up where the crystals hardly bond.", "The joined cell has rearranged, moving an atom of Pd in PdP₂O₆ by 1.7 Å, and another search could end elsewhere."]}, "run_times": ["structure search with the learned potential PET-MAD and D3 (170 atoms): 394 s on 16 vCPUs (Intel Xeon).", "r²SCAN+rVV10 potentials and edges of a bulk crystal in our DFT code (18 atoms): 9 s on 16 vCPUs (AMD EPYC).", "HSE06 band edges of a bulk crystal in our DFT code (18 atoms): 20 s on 16 vCPUs (Intel Xeon).", "r²SCAN+rVV10 relaxation of a slab in our DFT code, 9 runs (80 to 170 atoms): 159 to 4,176 s each on 16 vCPUs (AMD EPYC, Intel Xeon).", "r²SCAN+rVV10 single point of a slab in our DFT code, 2 runs (170 atoms): 997 to 1,230 s each on 60 vCPUs (Intel Xeon).", "r²SCAN+rVV10 single point of a slab in our DFT code, 3 runs (80 to 90 atoms): 71 to 296 s each on 16 vCPUs (Intel Xeon)."]}